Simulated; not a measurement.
{"material": "P-1 Mg₂V₂O₇(001) on P4₂/mnm MgF₂(100)", "family": "junctions of semiconductors and insulators", "design": {"substrate": "MgF2", "film": "Mg2V2O7", "fit": 1}, "method": "One abrupt interface between two stoichiometric slabs in vacuum, at 0 K, with the film strained to the substrate. Indices are on the axes of each space group's standard setting. Each crystal was relaxed beforehand in r²SCAN+rVV10 in VASP. The learned potential PET-MAD ranked its faces and endings, and with D3 chose the arrangement, and but for magnetic metals and some other magnets set the film's thinning and inner displacements and each slab's far face, which DFT holds as they are. r²SCAN+rVV10 in our DFT code (PAW, 480 eV, dipole correction) relaxed up to 6 Å on each side of the interface, and the same atoms of each slab alone, for up to three pairs of endings. The values are those of the pair with the highest work of separation less the cost of its two cuts, which is the potential's less what the bare slabs gain in DFT. Band edges are those of the unstrained bulk crystals in HSE06, plus any spin–orbit shift from r²SCAN in VASP, lined up by the atoms' potentials in each slab's middle, and followed to the interface along any field there.", "check_against_measurements": {"summary": "The valence offsets were compared with published measurements on 103 pairs, whatever face was measured, and the conduction offsets on 40, many of them derived from measured gaps. They were 0.91 and 0.93 eV off (root mean square). Half of the valence offsets were within 0.38 eV, but 19 missed by over 1 eV, and the worst by 3.9 eV. Sorted afterwards, those with a face that is said to be made neutral by a partly filled plane, or with a warning of a field, did no better than predicting no change, and those with a gap of over 6 eV were about 1.2 eV off. The work and the dipole are unchecked. About a fifth of the library was added after this comparison: most of its magnets, ordered alloys and semimetals, every crystal of over 24 atoms, and those with Pr, Nd or a noble gas.", "properties": {"valence offset": {"bar": "missed, with a mean error in a change of 0.92 eV, against a bar of 0.35 and 1.76 for predicting no change", "least_change_taken_as_resolved": "0.95 eV"}, "conduction offset": {"bar": "missed, with a mean error in a change of 0.70 eV, against a bar of 0.35 and 1.42 for predicting no change", "least_change_taken_as_resolved": "0.95 eV"}}}, "warnings": ["Nothing tests how far the two crystals would react in time, or whether this interface could be grown. Other faces, endings or oxygen contents can give very different values."], "caution": "Some of these results are doubtful; see the notes after them.", "substrate": {"formula": "MgF2", "space_group": "P4_2/mnm", "lattice_lengths_A": [4.586, 4.586, 3.027], "face": "(100)", "cells_in_the_ending": 1, "outer_planes_before_relaxing": "F, Mg at 0.9 Å, F at 1.8 Å, F at 2.3 Å", "on_the_relaxed_bare_face": "each element's outermost atom lies at a depth of 0.0 Å for F and 1.0 Å for Mg", "hse06_gap_eV": 9.63, "r2scan_rvv10_gap_without_spin_orbit_coupling_eV": 8.14, "spin_orbit_coupling_included": false, "bare_ionisation_energy_eV": 11.62, "bare_electron_affinity_eV": 1.98}, "film": {"formula": "Mg2V2O7", "space_group": "P-1", "lattice_lengths_A": [4.923, 5.367, 10.513], "face": "(001)", "cells_in_the_ending": 1, "outer_planes_before_relaxing": "O₂, Mg at 0.4 Å, V at 0.9 Å, O₂ at 1.8 Å", "on_the_relaxed_bare_face": "each element's outermost atom lies at a depth of 0.0 Å for O, 0.5 Å for Mg and 0.9 Å for V", "note": "The lattice lengths are the unstrained crystal's, and the bare levels the strained film's.", "hse06_gap_eV": 4.22, "r2scan_rvv10_gap_without_spin_orbit_coupling_eV": 3.02, "spin_orbit_coupling_included": false, "bare_ionisation_energy_eV": 8.08, "bare_electron_affinity_eV": 3.85}, "fit": "2 cells of Mg₂V₂O₇(001) on 4 of MgF₂(100), with [010] along [01-1], in 55.5 Å² and 184 atoms; the film is strained by +4.8% and +1.4% in the plane and −2.5% along its normal", "values": {"valence_offset_eV": 2.73, "conduction_offset_eV": -2.68, "work_of_separation_J_per_m2": 1.01, "shortest_distance_across_A": 1.86, "interface_dipole_eV": -0.8, "alignment": "straddling (type I), with the lower conduction edge in Mg₂V₂O₇ and the higher valence edge in Mg₂V₂O₇"}, "standard_errors": {}, "definitions": {"valence_offset_eV": "The film's valence edge less the substrate's.", "conduction_offset_eV": "The film's conduction edge less the substrate's.", "work_of_separation_J_per_m2": "The energy to part the interface into two relaxed slabs, with the film still strained.", "shortest_distance_across_A": "The shortest distance between an atom of the substrate and one of the film.", "interface_dipole_eV": "How far joining raises the film's levels against the substrate's, from where a common vacuum level puts them."}, "search": ["the learned potential PET-MAD, with D3's dispersion, relaxed 32 placings, and has a work of separation of 0.99 J/m² for this one", "MgF₂ ends, before relaxing and in one cell of its face, in F, Mg at 0.9 Å, F at 1.8 Å, F at 2.3 Å", "Mg₂V₂O₇ ends, before relaxing and in one cell of its face, in O₂, Mg at 0.4 Å, V at 0.9 Å, O₂ at 1.8 Å"], "other_endings": [], "bonding": "shortest distance across 1.86 Å (Mg–F, the film's atom first); contacts within 1.17 times their covalent radii and 0.7 Å of both atoms' shortest: Mg–F 5.4 per nm² at 1.86–2.04 Å, O–Mg 5.4 per nm² at 1.99–2.12 Å, V–F 1.8 per nm² at 2.45 Å", "structure": {"cell_A": [[3.027, 4.586, 0.0], [-9.08, 4.586, 0.0], [0.0, 0.0, 51.2]], "symbols": "F Mg F F Mg F F Mg F F Mg F F Mg F F Mg F F Mg F F Mg F F Mg F F Mg F F Mg F F Mg F F Mg F F Mg F F Mg F F Mg F F Mg F F Mg F F Mg F F Mg F F Mg F F Mg F F Mg F F Mg F F Mg F F Mg F F Mg F F Mg F F Mg F F Mg F F Mg F F Mg F O O Mg V O O O V Mg O O O O Mg V O O O V Mg O O O O Mg V O O O V Mg O O O O Mg V O O O V Mg O O O O Mg V O O O V Mg O O O O Mg V O O O V Mg O O O O Mg V O O O V Mg O O O O Mg V O O O V Mg O O", "substrate_atoms": 96, "positions_from_the_learned_potential_A": [[-6.05, 6.22, 6.69], [-4.54, 6.82, 7.68], [-6.05, 7.89, 8.52], [-4.54, 5.54, 9.14], [-6.05, 4.59, 10.01], [-4.54, 8.25, 10.9], [-6.05, 5.96, 11.42], [-4.54, 6.88, 12.32], [-6.05, 7.78, 13.23], [-4.54, 5.49, 13.71], [-6.05, 4.59, 14.62], [-4.54, 8.27, 15.52], [-6.05, 5.97, 16.01], [-4.54, 6.88, 16.91], [-6.05, 7.78, 17.82], [-4.54, 5.49, 18.3], [-6.05, 4.59, 19.2], [-4.53, 8.26, 20.11], [-6.05, 5.97, 20.58], [-4.54, 6.87, 21.47], [-6.03, 7.79, 22.39], [-4.62, 5.56, 22.96], [-5.98, 4.47, 23.83], [0.12, 1.5, 24.81], [-3.03, 6.22, 6.69], [-1.51, 6.82, 7.68], [-6.05, 3.31, 8.52], [-1.51, 5.54, 9.14], [-3.03, 4.59, 10.01], [-4.54, 3.66, 10.9], [-3.03, 5.96, 11.42], [-1.51, 6.88, 12.32], [-6.05, 3.2, 13.23], [-1.51, 5.49, 13.71], [-3.03, 4.59, 14.62], [-4.54, 3.68, 15.52], [-3.03, 5.97, 16.01], [-1.51, 6.88, 16.91], [-6.05, 3.2, 17.82], [-1.51, 5.49, 18.3], [-3.03, 4.59, 19.2], [-4.56, 3.69, 20.12], [-3.0, 5.95, 20.63], [-4.49, 2.3, 21.54], [-6.06, 3.1, 22.48], [-1.42, 5.57, 23.01], [-3.01, 4.82, 23.81], [-4.37, 3.65, 24.65], [-0.0, 1.64, 6.69], [-7.57, 6.82, 7.68], [-0.0, 3.31, 8.52], [-7.57, 5.54, 9.14], [-0.0, 0.0, 10.01], [1.51, 3.66, 10.9], [0.0, 1.37, 11.42], [1.51, 2.29, 12.32], [0.0, 3.2, 13.23], [-7.57, 5.49, 13.71], [0.0, 0.0, 14.62], [1.51, 3.68, 15.52], [-0.0, 1.39, 16.01], [1.51, 2.29, 16.91], [0.0, 3.2, 17.82], [-7.57, 5.49, 18.3], [0.0, 0.0, 19.2], [1.51, 3.67, 20.12], [-0.01, 1.36, 20.64], [-7.57, 6.86, 21.53], [-0.01, 3.13, 22.48], [-7.45, 5.35, 22.85], [-0.1, 0.13, 23.59], [1.74, 3.72, 24.69], [-3.03, 1.64, 6.69], [-1.51, 2.24, 7.68], [-3.03, 3.31, 8.52], [-1.51, 0.95, 9.14], [-0.0, 4.59, 10.01], [-1.51, 3.66, 10.9], [0.0, 5.96, 11.42], [-1.51, 2.29, 12.32], [-3.03, 3.2, 13.23], [-1.51, 0.9, 13.71], [0.0, 4.59, 14.62], [-1.51, 3.68, 15.52], [-0.0, 5.97, 16.01], [-1.51, 2.29, 16.91], [-3.03, 3.2, 17.82], [-1.51, 0.9, 18.3], [0.0, 4.59, 19.2], [-1.5, 3.68, 20.1], [-0.01, 6.01, 20.56], [-1.55, 2.32, 21.52], [-3.02, 3.35, 22.36], [-1.7, 0.87, 22.81], [-0.02, 4.41, 24.0], [-1.76, 3.71, 24.79], [1.6, 5.25, 44.51], [-2.02, 3.48, 44.28], [-6.81, 7.85, 43.97], [-2.09, 1.92, 43.63], [-0.65, 6.12, 43.05], [0.9, 3.15, 42.64], [-1.37, 1.88, 41.97], [0.12, 2.63, 41.31], [-0.16, 6.14, 40.85], [-7.99, 6.0, 40.58], [-0.27, 4.05, 40.41], [-6.41, 8.37, 39.65], [-1.67, 1.82, 39.37], [-1.94, 3.97, 39.21], [-0.78, 0.52, 38.65], [0.74, 1.2, 37.93], [1.45, 4.52, 37.35], [-1.51, 4.25, 37.23], [-2.91, 3.71, 36.4], [0.06, 4.64, 35.93], [-2.77, 2.14, 35.76], [0.53, 2.51, 35.53], [-1.63, 4.3, 34.69], [1.68, 4.68, 34.46], [-1.16, 2.18, 34.29], [1.82, 3.11, 33.82], [0.41, 2.56, 33.0], [-2.55, 2.29, 32.87], [-1.84, 5.62, 32.28], [-3.34, 1.7, 31.57], [0.85, 2.85, 31.01], [0.64, 5.02, 30.91], [-8.31, 5.35, 30.6], [-0.82, 2.82, 29.77], [-6.7, 7.65, 29.64], [-0.93, 0.72, 29.46], [-1.31, 4.21, 28.87], [0.13, 5.19, 28.34], [-2.19, 3.72, 27.59], [-0.49, 0.36, 27.43], [0.95, 4.62, 26.87], [-8.09, 5.75, 26.41], [0.54, 3.05, 26.88], [0.21, 5.61, 25.64], [-2.94, 7.54, 44.51], [-6.56, 5.77, 44.28], [-2.27, 5.55, 43.97], [-6.63, 4.22, 43.63], [-5.19, 8.41, 43.05], [-3.64, 5.45, 42.64], [-5.91, 4.17, 41.97], [-4.42, 4.92, 41.31], [-4.7, 8.43, 40.85], [-3.45, 3.7, 40.58], [-4.81, 6.35, 40.41], [-1.87, 6.07, 39.65], [-6.21, 4.11, 39.37], [-6.48, 6.26, 39.21], [-5.32, 2.82, 38.65], [-3.8, 3.49, 37.93], [-3.09, 6.81, 37.35], [-6.05, 6.55, 37.23], [-7.45, 6.0, 36.4], [-4.48, 6.93, 35.93], [-7.31, 4.43, 35.76], [-4.01, 4.81, 35.53], [-6.17, 6.6, 34.69], [-2.86, 6.97, 34.46], [-5.7, 4.48, 34.29], [-2.72, 5.4, 33.82], [-4.13, 4.86, 33.0], [-7.09, 4.59, 32.87], [-6.38, 7.91, 32.28], [-7.88, 4.0, 31.57], [-3.69, 5.14, 31.01], [-3.93, 7.35, 30.78], [-3.74, 3.04, 30.56], [-5.31, 5.08, 29.78], [-2.22, 5.43, 29.66], [-5.42, 2.99, 29.35], [-5.73, 6.47, 28.86], [-4.27, 7.21, 28.02], [-6.56, 5.83, 27.61], [-4.89, 3.02, 27.21], [-3.38, 7.39, 26.48], [-3.15, 2.94, 26.06], [-3.35, 6.07, 25.48], [-7.01, 4.14, 25.49]], "relaxed_positions_A": [[-6.05, 6.22, 6.69], [-4.54, 6.82, 7.68], [-6.05, 7.89, 8.52], [-4.54, 5.54, 9.14], [-6.05, 4.59, 10.01], [-4.54, 8.25, 10.9], [-6.05, 5.96, 11.42], [-4.54, 6.88, 12.32], [-6.05, 7.78, 13.23], [-4.54, 5.49, 13.71], [-6.05, 4.59, 14.62], [-4.54, 8.27, 15.52], [-6.05, 5.97, 16.01], [-4.54, 6.88, 16.91], [-6.05, 7.78, 17.82], [-4.54, 5.49, 18.3], [-6.05, 4.59, 19.2], [-4.53, 8.26, 20.11], [-6.05, 5.98, 20.58], [-4.54, 6.87, 21.48], [-6.03, 7.79, 22.39], [-4.62, 5.57, 22.96], [-5.98, 4.47, 23.83], [0.14, 1.52, 24.8], [-3.03, 6.22, 6.69], [-1.51, 6.82, 7.68], [-6.05, 3.31, 8.52], [-1.51, 5.54, 9.14], [-3.03, 4.59, 10.01], [-4.54, 3.66, 10.9], [-3.03, 5.96, 11.42], [-1.51, 6.88, 12.32], [-6.05, 3.2, 13.23], [-1.51, 5.49, 13.71], [-3.03, 4.59, 14.62], [-4.54, 3.68, 15.52], [-3.03, 5.97, 16.01], [-1.51, 6.88, 16.91], [-6.05, 3.2, 17.82], [-1.51, 5.49, 18.3], [-3.03, 4.59, 19.2], [-4.56, 3.69, 20.13], [-3.01, 5.95, 20.64], [-4.5, 2.3, 21.54], [-6.06, 3.1, 22.48], [-1.42, 5.56, 23.01], [-3.01, 4.82, 23.81], [-4.38, 3.65, 24.65], [-0.0, 1.64, 6.69], [-7.57, 6.82, 7.68], [-0.0, 3.31, 8.52], [-7.57, 5.54, 9.14], [-0.0, 0.0, 10.01], [1.51, 3.66, 10.9], [0.0, 1.37, 11.42], [1.51, 2.29, 12.32], [0.0, 3.2, 13.23], [-7.57, 5.49, 13.71], [0.0, 0.0, 14.62], [1.51, 3.68, 15.52], [0.0, 1.39, 16.01], [1.51, 2.29, 16.91], [0.0, 3.2, 17.82], [-7.57, 5.49, 18.3], [0.0, 0.0, 19.2], [1.51, 3.67, 20.12], [-0.01, 1.36, 20.64], [-7.57, 6.86, 21.53], [-0.01, 3.12, 22.49], [-7.45, 5.35, 22.85], [-0.09, 0.13, 23.6], [1.75, 3.74, 24.73], [-3.03, 1.64, 6.69], [-1.51, 2.24, 7.68], [-3.03, 3.31, 8.52], [-1.51, 0.95, 9.14], [-0.0, 4.59, 10.01], [-1.51, 3.66, 10.9], [0.0, 5.96, 11.42], [-1.51, 2.29, 12.32], [-3.03, 3.2, 13.23], [-1.51, 0.9, 13.71], [0.0, 4.59, 14.62], [-1.51, 3.68, 15.52], [0.0, 5.97, 16.01], [-1.51, 2.29, 16.91], [-3.03, 3.2, 17.82], [-1.51, 0.9, 18.3], [0.0, 4.59, 19.2], [-1.5, 3.68, 20.11], [-0.01, 6.01, 20.56], [-1.55, 2.32, 21.53], [-3.03, 3.36, 22.36], [-1.7, 0.86, 22.82], [-0.02, 4.4, 24.01], [-1.77, 3.71, 24.79], [1.61, 5.25, 44.5], [-2.01, 3.48, 44.27], [-6.8, 7.85, 43.96], [-2.09, 1.92, 43.62], [-0.64, 6.12, 43.05], [0.91, 3.16, 42.64], [-1.37, 1.88, 41.96], [0.12, 2.63, 41.31], [-0.16, 6.14, 40.85], [-7.98, 6.0, 40.58], [-0.26, 4.05, 40.41], [-6.41, 8.37, 39.64], [-1.66, 1.82, 39.37], [-1.94, 3.97, 39.21], [-0.78, 0.53, 38.65], [0.74, 1.2, 37.93], [1.45, 4.52, 37.34], [-1.5, 4.25, 37.22], [-2.91, 3.71, 36.39], [0.07, 4.64, 35.93], [-2.77, 2.14, 35.75], [0.54, 2.51, 35.52], [-1.62, 4.31, 34.69], [1.69, 4.68, 34.46], [-1.16, 2.18, 34.28], [1.82, 3.11, 33.82], [0.42, 2.56, 32.99], [-2.54, 2.29, 32.87], [-1.84, 5.62, 32.28], [-3.34, 1.7, 31.56], [0.85, 2.85, 31.01], [0.64, 5.01, 30.9], [-8.31, 5.35, 30.6], [-0.82, 2.82, 29.77], [-6.7, 7.64, 29.63], [-0.93, 0.72, 29.45], [-1.3, 4.21, 28.87], [0.13, 5.21, 28.34], [-2.18, 3.72, 27.58], [-0.48, 0.37, 27.44], [0.95, 4.63, 26.86], [-8.09, 5.76, 26.42], [0.53, 3.05, 26.89], [0.2, 5.61, 25.64], [-2.93, 7.54, 44.5], [-6.55, 5.78, 44.27], [-2.26, 5.55, 43.96], [-6.63, 4.22, 43.62], [-5.18, 8.41, 43.05], [-3.63, 5.45, 42.64], [-5.91, 4.17, 41.96], [-4.42, 4.93, 41.31], [-4.7, 8.43, 40.85], [-3.44, 3.7, 40.58], [-4.8, 6.35, 40.41], [-1.87, 6.07, 39.64], [-6.2, 4.11, 39.37], [-6.48, 6.26, 39.21], [-5.32, 2.82, 38.65], [-3.8, 3.5, 37.93], [-3.09, 6.81, 37.34], [-6.04, 6.55, 37.22], [-7.45, 6.0, 36.39], [-4.47, 6.93, 35.93], [-7.31, 4.43, 35.75], [-4.0, 4.81, 35.52], [-6.16, 6.6, 34.69], [-2.85, 6.97, 34.46], [-5.7, 4.48, 34.28], [-2.72, 5.4, 33.82], [-4.12, 4.86, 32.99], [-7.08, 4.59, 32.87], [-6.38, 7.91, 32.28], [-7.88, 4.0, 31.56], [-3.69, 5.14, 31.01], [-3.93, 7.35, 30.77], [-3.74, 3.04, 30.56], [-5.3, 5.07, 29.78], [-2.22, 5.43, 29.66], [-5.42, 2.99, 29.34], [-5.73, 6.46, 28.85], [-4.28, 7.21, 28.02], [-6.56, 5.82, 27.6], [-4.89, 3.02, 27.21], [-3.39, 7.39, 26.48], [-3.16, 2.94, 26.07], [-3.35, 6.07, 25.49], [-7.02, 4.13, 25.49]], "largest_force_eV_per_A": 0.018}, "notes_on_the_results": {"warnings": ["The joined cell has rearranged, moving an atom of F in MgF₂ by 2.8 Å and an atom of O in Mg₂V₂O₇ by 1.2 Å, and another search could end elsewhere.", "The crystals have begun to react or mix, and the values include that. These atoms have lost at least half of their shortest bonds to their own crystal, and are bonded to the other: 1 F of MgF₂ (from Mg to Mg)."]}, "run_times": ["structure search with the learned potential PET-MAD and D3 (184 atoms): 380 s on 16 vCPUs (Intel Xeon).", "r²SCAN+rVV10 potentials and edges of a bulk crystal in our DFT code, 2 runs (6 to 22 atoms): 3 to 8 s each on 16 vCPUs (AMD EPYC).", "HSE06 band edges of a bulk crystal in our DFT code, 2 runs (6 to 22 atoms): 5 to 21 s each on 16 vCPUs (Intel Xeon).", "r²SCAN+rVV10 relaxation of a slab in our DFT code, 3 runs (88 to 184 atoms): 52 to 200 s each on 16 vCPUs (AMD EPYC, Intel Xeon).", "r²SCAN+rVV10 single point of a slab in our DFT code, 3 runs (88 to 184 atoms): 25 to 115 s each on 16 vCPUs (AMD EPYC)."]}